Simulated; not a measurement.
{"property": "how strain changes a point defect's energies", "host": "wurtzite GaN", "formula": "GaN", "defect": "Fe on a site of Ga paired with Sn on a site of Ga", "symbol": "Fe_Ga–Sn_Ga", "method": "Plane-wave PAW DFT, in a supercell of 300 sites with one k-point at Γ, Gaussian smearing of 0.01 eV and no symmetry, at 0 K and without vibrations, dispersion or spin–orbit coupling. Each charge starts from its own lowest site, structure and spin, which a search of many sites, rebonded shapes and random moves had found in r²SCAN and HSE06, without strain and with an older build. HSE06 relaxed the atoms to 0.005 eV/Å without strain, and to 0.01 at each strain of the series. DD-r²SCAN and r²SCAN each moved the atoms again, without strain. Each method has its own lattice and elastic constants, and its cutoff's middle is 510 eV in HSE06, 570 eV in DD-r²SCAN and 570 eV in r²SCAN. DD-r²SCAN is a dielectric-dependent global hybrid on r²SCAN, whose 18.4% of exact exchange is the inverse of r²SCAN's optical permittivity. G₀W₀ gives only the slope of the host's gap, on r²SCAN's orbitals and lattice and among 6×6×2 k-points, and warned that its gap or screening isn't converged. Each relaxed cell was searched for lower electronic states, with an open shell's net spin held. A strained one starts from the unstrained structure and magnetic order, so another form may come lower under strain. Dipoles come from the stress less the perfect supercell's, averaged over the defect's own symmetry. Charged formation energies have Kumagai and Oba's correction, with r²SCAN's static permittivity and its slope in the strain. Their dipoles take the band edge's own slope, in place of the program's estimated offset.", "known_error": "Against measurements, and as a share of their mean size, HSE06 missed the volumes of 12 dopants in Si, Ge, GaAs and diamond by 20% on average, the pressure shifts of 16 levels in Si, Ge, GaAs and InP by 19%, and the traceless dipoles of 6 defects in Si and diamond by 26%, with every clear sign right. Most of those levels' shifts are largely the band's own. No other host was checked, and so no oxide or nitride.", "definitions": "Strain and stress are positive in tension. The conventional cell's a lies along x and its b in the plane of x and y, and tensors are listed as xx, yy, zz, yz, xz and xy. The elastic dipole is minus the formation energy's slope in the strain, with the atoms' chemical potentials fixed. The relaxation volume is that energy's slope in the pressure, where 1 Å³ is 6.24 meV/GPa. It's the crystal's change of volume at a fixed number of sites. An atom's listed neighbours are only its nearest, and may leave out bonds that are over about a tenth longer. A charged defect's values depend on where its electrons go, and have the Fermi level tied to the valence band's top unless they name the conduction band. Where a strain splits either edge, dipoles and slopes take its mean, while the series takes the highest valence state and the lowest conduction one. Under biaxial strain the crystal is a film on the named plane with a free face, and under uniaxial stress a bar along the named direction with free sides, both by linear elasticity. Slopes are for the printed orientation under each equivalent plane or direction. The series takes at each sign the one that lowers the energy most, as if the defect could turn. Each charge is oriented and turned by itself, so the difference of two charges' printed slopes needn't be a level's. The values hold only for the printed form and its copies under the host's symmetry. Any form on an unlike site or along an unlike bond (basal instead of along c, or the reverse) wasn't strained, though it can lie close in energy and have slopes of the other sign.", "notes": [], "host_crystal": {"space_group": "P6_3mc", "a_b_c_Å": {"HSE06": [3.185, 3.185, 5.178], "DD-r²SCAN": [3.171, 3.171, 5.157], "r²SCAN": [3.184, 3.184, 5.184]}, "volume_per_atom_Å3": {"HSE06": 11.37, "DD-r²SCAN": 11.23, "r²SCAN": 11.38}, "bulk_modulus_GPa": {"HSE06": 199, "DD-r²SCAN": 209, "r²SCAN": 196}, "elastic_constants_in_HSE06_GPa": {"C11": 368, "C12": 134, "C13": 96, "C33": 402, "C44": 101, "C66": 117}, "band_gap_eV": {"HSE06": 3.22, "DD-r²SCAN": 3.81, "r²SCAN": 2.37}, "gap_under_pressure_meV_per_GPa": {"HSE06": 38.6, "DD-r²SCAN": 37.6, "r²SCAN": 35.7, "G₀W₀": 46.2}, "dipole_to_add_per_unit_charge_for_the_conduction_band_in_HSE06_eV": [5.9, 5.9, 11.2, 0.0, 0.0, 0.0]}, "states": [{"charge": 1, "net_spin_μB": 5, "structure_in_HSE06": {"point_group_within_0.04_Å": "m", "in_words": "One Fe has 4 N at 1.95 to 1.99 Å, and lies on a site of Ga, which in the perfect crystal has 4 neighbours at a mean 1.95 Å. One Sn has 4 N at 2.03 to 2.04 Å, and lies on a site of Ga, which in the perfect crystal has 4 neighbours at a mean 1.95 Å. The largest moments, in μB, are 4.04 on Fe, 0.17 on N, 0.16 on N and 0.16 on N.", "nearest_atoms_Å": ["Fe -0.81 0.47 1.32", "Sn 0.81 -0.47 -1.32", "N -0.79 0.45 3.27", "N -0.78 2.31 0.64", "N -2.39 -0.48 0.64", "N 0.83 -0.48 0.72", "N 2.48 0.49 -1.97", "N 0.81 -2.40 -1.97", "N -0.86 0.49 -1.97"]}, "Bader_charges_and_volumes_in_HSE06": "Fe +1.61 e and 9.5 Å³; Sn +2.08 e and 12.8 Å³; the perfect host's Ga +1.69 e and 9.1 Å³; the perfect host's N -1.69 e and 13.7 Å³", "elastic_dipole_eV": {"HSE06": [10.7, 10.6, 6.8, 0.0, 0.0, 0.0], "DD-r²SCAN": [11.5, 11.4, 7.4, 0.0, 0.0, 0.0], "r²SCAN": [11.1, 11.1, 7.2, 0.0, 0.0, 0.0]}, "relaxation_volume_Å3": {"HSE06": 7.5, "DD-r²SCAN": 7.8, "r²SCAN": 8.0}, "relaxation_volume_with_the_Fermi_level_at_the_conduction_band_Å3": {"HSE06": 13.7, "DD-r²SCAN": 13.8, "r²SCAN": 13.7}, "slopes_of_the_formation_energy": {"meV_per_%_of_biaxial_strain": {"(0 0 1)": {"HSE06": -180, "DD-r²SCAN": -193, "r²SCAN": -188}}, "meV_per_%_of_strain_under_uniaxial_stress": {"[1 0 0], [0 1 0]": {"HSE06": -62, "DD-r²SCAN": -65, "r²SCAN": -64}, "[1 1 0]": {"HSE06": -61, "DD-r²SCAN": -64, "r²SCAN": -63}}}}, {"charge": 0, "net_spin_μB": 4, "structure_in_HSE06": {"point_group_within_0.04_Å": "m", "in_words": "One Sn has 4 N at 2.00 to 2.07 Å, and lies on a site of Ga, which in the perfect crystal has 4 neighbours at a mean 1.95 Å. One Fe has 4 N at 2.00 to 2.10 Å, and lies on a site of Ga, which in the perfect crystal has 4 neighbours at a mean 1.95 Å. The largest moments, in μB, are 3.54 on Fe.", "nearest_atoms_Å": ["Sn -0.82 0.47 1.32", "Fe 0.82 -0.47 -1.32", "N 2.44 0.55 -1.89", "N 0.85 -0.49 0.78", "N 0.74 -2.38 -1.89", "N -0.84 2.41 0.69", "N -2.51 -0.48 0.69", "N -0.85 0.49 3.39", "N -0.92 0.53 -1.87"]}, "Bader_charges_and_volumes_in_HSE06": "Sn +2.07 e and 12.8 Å³; Fe +1.24 e and 10.8 Å³", "elastic_dipole_eV": {"HSE06": [11.6, 12.2, 9.7, -0.4, 0.6, 0.5], "DD-r²SCAN": [12.4, 13.0, 10.3, -0.4, 0.6, 0.6], "r²SCAN": [11.9, 12.3, 10.7, -0.1, 0.2, 0.3]}, "relaxation_volume_Å3": {"HSE06": 9.0, "DD-r²SCAN": 9.1, "r²SCAN": 9.5}, "slopes_of_the_formation_energy": {"meV_per_%_of_biaxial_strain": {"(0 0 1)": {"HSE06": -191, "DD-r²SCAN": -204, "r²SCAN": -192}}, "meV_per_%_of_strain_under_uniaxial_stress": {"[1 0 0], [0 1 0]": {"HSE06": -61, "DD-r²SCAN": -64, "r²SCAN": -63}, "[1 1 0]": {"HSE06": -73, "DD-r²SCAN": -77, "r²SCAN": -70}}}}], "levels": [{"transition": "(+1/0)", "notes": ["These charges' lowest forms are different centres, on unlike sites, along unlike axes or with their parts exchanged. So this level and its shifts hold only if the defect can move from one to the other."], "above_the_valence_band_eV": {"HSE06": 2.23, "DD-r²SCAN": 2.6, "r²SCAN": 1.97}, "growth_of_its_distance_from_the_valence_band_meV_per_GPa": {"HSE06": 9, "DD-r²SCAN": 9, "r²SCAN": 9}, "growth_of_its_distance_from_the_conduction_band_meV_per_GPa": {"HSE06": 29, "DD-r²SCAN": 29, "r²SCAN": 26}}], "agreement_of_the_methods": "Each of the defect's volumes and slopes has 3 methods. Of the 11 that aren't close to zero, they agree on every sign, and their range is a median 6% of the largest size. They agree on the order of the charges' volumes.", "series_in_HSE06": {"hydrostatic_pressure": {"volume_change_%": [-1.5, 0.0, 1.5], "pressure_GPa": [3.09, 0.0, -2.88], "band_gap_eV": [3.341, 3.225, 3.11], "charge_+1": {"change_in_formation_energy_meV": [143, 0, -137], "the_same_at_the_conduction_band_meV": [259, 0, -252], "mean_distance_from_Fe_to_its_4_nearest_N_Å": [1.954, 1.963, 1.973], "mean_distance_from_Sn_to_its_4_nearest_N_Å": [2.029, 2.037, 2.044]}, "charge_0": {"change_in_formation_energy_meV": [170, 0, -166], "mean_distance_from_Sn_to_its_4_nearest_N_Å": [2.029, 2.037, 2.045], "mean_distance_from_Fe_to_its_4_nearest_N_Å": [2.031, 2.043, 2.055]}, "(+1/0)_between_different_centres_above_the_valence_band_eV": [2.26, 2.233, 2.205]}, "biaxial_strain_on_(0 0 1)": {"strain_%": [-2.0, -1.0, 0.0, 1.0, 2.0], "stress_GPa": [-9.77, -4.71, 0.0, 4.37, 8.4], "volume_change_per_unit_strain": 1.52, "band_gap_eV": [3.321, 3.282, 3.225, 3.094, 2.944], "rise_of_the_valence_top_beyond_its_mean_slope_meV": [15, 4, 0, 62, 137], "charge_+1": {"change_in_formation_energy_meV": [373, 184, 0, -119, -224], "the_same_at_the_conduction_band_meV": [469, 241, 0, -250, -505], "mean_distance_from_Fe_to_its_4_nearest_N_Å": [1.943, 1.953, 1.963, 1.974, 1.985], "mean_distance_from_Sn_to_its_4_nearest_N_Å": [2.02, 2.028, 2.037, 2.045, 2.054]}, "charge_0": {"change_in_formation_energy_meV": [379, 191, 0, -192, -383], "mean_distance_from_Sn_to_its_4_nearest_N_Å": [2.02, 2.028, 2.037, 2.046, 2.055], "mean_distance_from_Fe_to_its_4_nearest_N_Å": [2.016, 2.029, 2.043, 2.057, 2.071]}, "(+1/0)_between_different_centres_above_the_valence_band_eV": [2.239, 2.24, 2.233, 2.16, 2.074]}, "uniaxial_stress_along_[1 0 0]_unless_another_is_named": {"strain_%": [-1.0, 0.0, 1.0], "stress_GPa": [-3.15, 0.0, 3.02], "volume_change_per_unit_strain": 0.52, "band_gap_eV": [3.206, 3.225, 3.166], "rise_of_the_valence_top_beyond_its_mean_slope_meV": [39, 0, 36], "charge_+1": {"direction": ["[1 1 0]", null, "[1 0 0]"], "change_in_formation_energy_meV": [98, 0, -27], "the_same_at_the_conduction_band_meV": [79, 0, -86], "mean_distance_from_Fe_to_its_4_nearest_N_Å": [1.96, 1.963, 1.967], "mean_distance_from_Sn_to_its_4_nearest_N_Å": [2.034, 2.037, 2.04]}, "charge_0": {"direction": ["[1 0 0]", null, "[1 1 0]"], "change_in_formation_energy_meV": [57, 0, -74], "mean_distance_from_Sn_to_its_4_nearest_N_Å": [2.034, 2.037, 2.04], "mean_distance_from_Fe_to_its_4_nearest_N_Å": [2.038, 2.043, 2.048]}, "(+1/0)_between_different_centres_above_the_valence_band_eV": [2.192, 2.233, 2.186]}}, "run_times": ["HSE06 relaxation and search for lower states of the perfect supercell, in the DFT code (300 atoms): 44 s on one H100.", "HSE06 relaxation and search for lower states, in the DFT code, 2 runs (300 atoms): 49 to 96 s each on one H100.", "HSE06 relaxations and searches for lower states under strain of the perfect supercell, in the DFT code, 4 runs (300 atoms): 83 to 145 s each on one H200.", "HSE06 relaxations and searches for lower states under strain, in the DFT code, 2 runs (300 atoms): 311 to 713 s each on one H100.", "DD-r²SCAN relaxation and search for lower states of the perfect supercell, in the DFT code (300 atoms): 58 s on one H200.", "DD-r²SCAN relaxation and search for lower states, in the DFT code, 2 runs (300 atoms): 60 to 166 s each on one H100.", "r²SCAN relaxation and search for lower states of the perfect supercell, in the DFT code (300 atoms): 103 s on 32 vCPUs (AMD EPYC).", "r²SCAN relaxation and search for lower states, in the DFT code, 2 runs (300 atoms): 249 to 668 s each on 32 vCPUs (AMD EPYC 9755, Intel Xeon 6975P-C)."]}